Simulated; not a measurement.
{"property": "how strain changes a point defect's energies", "host": "3C-SiC", "formula": "SiC", "defect": "Al on a site of Si paired with C on a site of Si", "symbol": "Al_Si–C_Si", "method": "Plane-wave PAW DFT, in a supercell of 256 sites with one k-point away from Γ, Gaussian smearing of 0.01 eV and no symmetry, at 0 K and without vibrations, dispersion or spin–orbit coupling. Each charge starts from its own lowest site, structure and spin, which a search of many sites, rebonded shapes and random moves had found in r²SCAN and HSE06, without strain and with an older build. HSE06 relaxed the atoms to 0.005 eV/Å without strain, and to 0.01 at each strain of the series. DD-r²SCAN and r²SCAN each moved the atoms again, without strain. Each method has its own lattice and elastic constants, and its cutoff's middle is 390 eV in HSE06, 450 eV in DD-r²SCAN and 450 eV in r²SCAN. DD-r²SCAN is a dielectric-dependent global hybrid on r²SCAN, whose 15.3% of exact exchange is the inverse of r²SCAN's optical permittivity. G₀W₀ gives only the slope of the host's gap, on r²SCAN's orbitals and lattice and among 6×6×6 k-points. Each relaxed cell was searched for lower electronic states, with an open shell's net spin held. A strained one starts from the unstrained structure and magnetic order, so another form may come lower under strain. Dipoles come from the stress less the perfect supercell's, averaged over the defect's own symmetry. Charged formation energies have Kumagai and Oba's correction, with r²SCAN's static permittivity and its slope in the strain. Their dipoles take the band edge's own slope, in place of the program's estimated offset.", "known_error": "Against measurements, and as a share of their mean size, HSE06 missed the volumes of 12 dopants in Si, Ge, GaAs and diamond by 20% on average, the pressure shifts of 16 levels in Si, Ge, GaAs and InP by 19%, and the traceless dipoles of 6 defects in Si and diamond by 26%, with every clear sign right. Most of those levels' shifts are largely the band's own. No other host was checked, and so no oxide or nitride.", "definitions": "Strain and stress are positive in tension. The conventional cell's a lies along x and its b in the plane of x and y, and tensors are listed as xx, yy, zz, yz, xz and xy. The elastic dipole is minus the formation energy's slope in the strain, with the atoms' chemical potentials fixed. The relaxation volume is that energy's slope in the pressure, where 1 Å³ is 6.24 meV/GPa. It's the crystal's change of volume at a fixed number of sites. An atom's listed neighbours are only its nearest, and may leave out bonds that are over about a tenth longer. A charged defect's values depend on where its electrons go, and have the Fermi level tied to the valence band's top unless they name the conduction band. Where a strain splits either edge, dipoles and slopes take its mean, while the series takes the highest valence state and the lowest conduction one. Under biaxial strain the crystal is a film on the named plane with a free face, and under uniaxial stress a bar along the named direction with free sides, both by linear elasticity. Slopes are for the printed orientation under each equivalent plane or direction. The series takes at each sign the one that lowers the energy most, as if the defect could turn. Each charge is oriented and turned by itself, so the difference of two charges' printed slopes needn't be a level's.", "notes": [], "host_crystal": {"space_group": "F-43m", "a_b_c_Å": {"HSE06": [4.349, 4.349, 4.349], "DD-r²SCAN": [4.344, 4.344, 4.344], "r²SCAN": [4.357, 4.357, 4.357]}, "volume_per_atom_Å3": {"HSE06": 10.28, "DD-r²SCAN": 10.25, "r²SCAN": 10.34}, "bulk_modulus_GPa": {"HSE06": 232, "DD-r²SCAN": 235, "r²SCAN": 226}, "elastic_constants_in_HSE06_GPa": {"C11": 416, "C12": 140, "C44": 259}, "band_gap_eV": {"HSE06": 2.22, "DD-r²SCAN": 2.6, "r²SCAN": 1.72}, "gap_under_pressure_meV_per_GPa": {"HSE06": -2.6, "DD-r²SCAN": -1.9, "r²SCAN": -2.8, "G₀W₀": -0.7}, "dipole_to_add_per_unit_charge_for_the_conduction_band_in_HSE06_eV": [-0.6, -0.6, -0.6, 0.0, 0.0, 0.0]}, "states": [{"charge": 1, "net_spin_μB": 0, "structure_in_HSE06": {"point_group_within_0.04_Å": "m", "in_words": "One Al has 3 C at 1.94 to 1.95 Å and 1 C at 2.18 Å, and lies on a site of Si, which in the perfect crystal has 4 neighbours at a mean 1.88 Å. One C has 3 C at 1.47 to 1.56 Å, and lies 0.41 Å from a site of Si, which in the perfect crystal has 4 neighbours at a mean 1.88 Å. The host's other largest moves are C by 0.38 Å and C by 0.32 Å.", "nearest_atoms_Å": ["C -0.09 0.98 0.98", "Al 0.09 -0.98 -0.98", "C 1.11 0.39 0.39", "C -0.83 2.13 0.25", "C -0.83 0.25 2.13", "C -0.99 0.19 -2.10", "C -0.99 -2.10 0.19", "C 1.28 -2.07 -2.07", "C 1.43 2.48 2.48"]}, "Bader_charges_and_volumes_in_HSE06": "Al +2.35 e and 4.3 Å³; C -0.01 e and 7.9 Å³; the perfect host's C -2.86 e and 16.3 Å³; the perfect host's Si +2.86 e and 4.3 Å³", "elastic_dipole_eV": {"HSE06": [-3.2, -4.4, -4.4, 1.7, 3.5, 3.5], "DD-r²SCAN": [-3.3, -4.2, -4.2, 1.8, 3.5, 3.5], "r²SCAN": [-3.8, -4.2, -4.2, 1.3, 2.5, 2.5]}, "relaxation_volume_Å3": {"HSE06": -2.8, "DD-r²SCAN": -2.7, "r²SCAN": -2.9}, "relaxation_volume_with_the_Fermi_level_at_the_conduction_band_Å3": {"HSE06": -3.2, "DD-r²SCAN": -3.0, "r²SCAN": -3.3}, "slopes_of_the_formation_energy": {"meV_per_%_of_biaxial_strain": {"(0 0 1), (0 1 0)": {"HSE06": 47, "DD-r²SCAN": 47, "r²SCAN": 52}, "(1 0 0)": {"HSE06": 66, "DD-r²SCAN": 63, "r²SCAN": 60}}, "meV_per_%_of_strain_under_uniaxial_stress": {"[1 1 0], [1 0 1]": {"HSE06": -8, "DD-r²SCAN": -8, "r²SCAN": 4}, "[1 -1 0], [1 0 -1]": {"HSE06": 58, "DD-r²SCAN": 58, "r²SCAN": 52}, "[0 1 1]": {"HSE06": 19, "DD-r²SCAN": 17, "r²SCAN": 20}, "[0 1 -1]": {"HSE06": 51, "DD-r²SCAN": 50, "r²SCAN": 44}}}}, {"charge": 0, "net_spin_μB": 1, "structure_in_HSE06": {"point_group_within_0.04_Å": "m", "in_words": "One Al has 3 C at 1.95 Å and 1 C at 2.19 Å, and lies on a site of Si, which in the perfect crystal has 4 neighbours at a mean 1.88 Å. One C has 4 C at 1.59 to 1.69 Å, and lies on a site of Si, which in the perfect crystal has 4 neighbours at a mean 1.88 Å. The host's other largest moves are C by 0.35 Å. The largest moments, in μB, are 0.39 on C.", "nearest_atoms_Å": ["Al -1.11 0.01 1.11", "C 1.11 -0.01 -1.11", "C 0.25 -1.04 -0.25", "C 0.14 0.94 -2.06", "C 2.06 0.94 -0.14", "C 2.08 -0.99 -2.08", "C 0.07 1.10 2.21", "C -2.21 1.10 -0.07", "C -2.21 -1.16 2.21"]}, "Bader_charges_and_volumes_in_HSE06": "Al +2.34 e and 4.4 Å³; C +0.08 e and 7.0 Å³", "elastic_dipole_eV": {"HSE06": [-7.9, -11.3, -7.9, -1.8, 0.5, 1.8], "DD-r²SCAN": [-7.5, -11.0, -7.5, -1.7, 0.6, 1.7], "r²SCAN": [-7.5, -11.0, -7.5, -2.0, 0.8, 2.0]}, "relaxation_volume_Å3": {"HSE06": -6.2, "DD-r²SCAN": -5.9, "r²SCAN": -6.1}, "slopes_of_the_formation_energy": {"meV_per_%_of_biaxial_strain": {"(0 0 1), (1 0 0)": {"HSE06": 139, "DD-r²SCAN": 136, "r²SCAN": 136}, "(0 1 0)": {"HSE06": 81, "DD-r²SCAN": 78, "r²SCAN": 79}}, "meV_per_%_of_strain_under_uniaxial_stress": {"[1 1 0], [0 1 -1]": {"HSE06": 57, "DD-r²SCAN": 56, "r²SCAN": 54}, "[1 -1 0], [0 1 1]": {"HSE06": 90, "DD-r²SCAN": 88, "r²SCAN": 91}, "[1 0 -1]": {"HSE06": 48, "DD-r²SCAN": 47, "r²SCAN": 49}, "[1 0 1]": {"HSE06": 38, "DD-r²SCAN": 36, "r²SCAN": 35}}}}, {"charge": -1, "net_spin_μB": 0, "structure_in_HSE06": {"point_group_within_0.04_Å": "m", "in_words": "One Al has 4 C at 1.97 to 2.01 Å, and lies on a site of Si, which in the perfect crystal has 4 neighbours at a mean 1.88 Å. One C has 4 C at 1.63 to 1.68 Å, and lies on a site of Si, which in the perfect crystal has 4 neighbours at a mean 1.88 Å.", "nearest_atoms_Å": ["C 0.01 1.08 1.08", "Al -0.01 -1.08 -1.08", "C 0.99 0.16 0.16", "C 0.95 2.04 2.04", "C -0.97 2.03 0.10", "C -0.97 0.10 2.03", "C -1.14 0.02 -2.25", "C -1.14 -2.25 0.02", "C 1.12 -2.23 -2.23"]}, "Bader_charges_and_volumes_in_HSE06": "Al +2.37 e and 4.1 Å³; C +0.09 e and 7.0 Å³", "elastic_dipole_eV": {"HSE06": [-10.0, -8.6, -8.6, 0.7, 0.2, 0.2], "DD-r²SCAN": [-9.6, -8.2, -8.2, 0.7, 0.2, 0.2], "r²SCAN": [-9.4, -8.0, -8.0, 0.6, 0.2, 0.2]}, "relaxation_volume_Å3": {"HSE06": -6.2, "DD-r²SCAN": -5.9, "r²SCAN": -6.0}, "relaxation_volume_with_the_Fermi_level_at_the_conduction_band_Å3": {"HSE06": -5.8, "DD-r²SCAN": -5.6, "r²SCAN": -5.6}, "slopes_of_the_formation_energy": {"meV_per_%_of_biaxial_strain": {"(0 0 1), (0 1 0)": {"HSE06": 128, "DD-r²SCAN": 125, "r²SCAN": 122}, "(1 0 0)": {"HSE06": 104, "DD-r²SCAN": 101, "r²SCAN": 100}}, "meV_per_%_of_strain_under_uniaxial_stress": {"[1 1 0], [1 0 1]": {"HSE06": 66, "DD-r²SCAN": 64, "r²SCAN": 63}, "[1 -1 0], [1 0 -1]": {"HSE06": 69, "DD-r²SCAN": 68, "r²SCAN": 67}, "[0 1 1]": {"HSE06": 48, "DD-r²SCAN": 47, "r²SCAN": 47}, "[0 1 -1]": {"HSE06": 62, "DD-r²SCAN": 60, "r²SCAN": 58}}}}], "levels": [{"transition": "(+1/0)", "notes": ["In r²SCAN it lies outside the gap."], "above_the_valence_band_eV": {"HSE06": 0.0, "DD-r²SCAN": 0.13, "r²SCAN": -0.19}, "growth_of_its_distance_from_the_valence_band_meV_per_GPa": {"HSE06": -22, "DD-r²SCAN": -20, "r²SCAN": -20}, "growth_of_its_distance_from_the_conduction_band_meV_per_GPa": {"HSE06": 19, "DD-r²SCAN": 18, "r²SCAN": 18}}, {"transition": "(0/-1)", "above_the_valence_band_eV": {"HSE06": 0.47, "DD-r²SCAN": 0.63, "r²SCAN": 0.23}, "growth_of_its_distance_from_the_valence_band_meV_per_GPa": {"HSE06": 0, "DD-r²SCAN": 0, "r²SCAN": 1}, "growth_of_its_distance_from_the_conduction_band_meV_per_GPa": {"HSE06": -2, "DD-r²SCAN": -2, "r²SCAN": -4}}], "agreement_of_the_methods": "Each of the defect's volumes and slopes has 3 methods. Of the 25 that aren't close to zero, they differ on the sign of 1 (the uniaxial slope for the charge +1 on [1 1 0]), and their range is a median 5% of the largest size. They agree on the order of the charges' volumes.", "series_in_HSE06": {"hydrostatic_pressure": {"volume_change_%": [-1.5, 0.0, 1.5], "pressure_GPa": [3.59, 0.0, -3.38], "band_gap_eV": [2.214, 2.224, 2.232], "charge_+1": {"change_in_formation_energy_meV": [-64, 0, 56], "the_same_at_the_conduction_band_meV": [-73, 0, 64], "mean_distance_from_Al_to_its_3_nearest_C_Å": [1.937, 1.946, 1.955], "mean_distance_from_C_to_its_3_nearest_C_Å": [1.52, 1.526, 1.531]}, "charge_0": {"change_in_formation_energy_meV": [-139, 0, 132], "mean_distance_from_Al_to_its_3_nearest_C_Å": [1.936, 1.945, 1.954], "mean_distance_from_C_to_its_4_nearest_C_Å": [1.641, 1.65, 1.659]}, "charge_-1": {"change_in_formation_energy_meV": [-139, 0, 132], "mean_distance_from_Al_to_its_4_nearest_C_Å": [1.974, 1.984, 1.995], "mean_distance_from_C_to_its_4_nearest_C_Å": [1.65, 1.66, 1.669]}, "(+1/0)_above_the_valence_band_eV": [-0.07, 0.005, 0.08], "notes": ["At -1.5%, (+1/0) lies in the valence band, so the charge +1 isn't stable in the gap there, though the supercell holds it."], "(0/-1)_above_the_valence_band_eV": [0.472, 0.472, 0.473]}, "biaxial_strain_on_(0 0 1)_unless_another_is_named": {"strain_%": [-2.0, -1.0, 0.0, 1.0, 2.0], "stress_GPa": [-9.89, -4.78, 0.0, 4.47, 8.65], "volume_change_per_unit_strain": 1.33, "band_gap_eV": [2.02, 2.123, 2.224, 2.052, 1.89], "rise_of_the_valence_top_beyond_its_mean_slope_meV": [89, 42, 0, 77, 153], "what_spin–orbit_coupling_would_add_to_that_rise_meV": [-1, -1, 0, -5, -6], "charge_+1": {"plane": ["(1 0 0)", "(1 0 0)", null, "(0 0 1)", "(0 0 1)"], "change_in_formation_energy_meV": [-115, -41, 0, 110, 193], "the_same_at_the_conduction_band_meV": [-318, -141, 0, -62, -141], "mean_distance_from_Al_to_its_3_nearest_C_Å": [1.929, 1.937, 1.946, 1.954, 1.962], "mean_distance_from_C_to_its_3_nearest_C_Å": [1.515, 1.52, 1.526, 1.53, 1.535]}, "charge_0": {"plane": ["(0 0 1)", "(0 0 1)", null, "(0 1 0)", "(0 1 0)"], "change_in_formation_energy_meV": [-328, -151, 0, 73, 133], "mean_distance_from_Al_to_its_3_nearest_C_Å": [1.933, 1.938, 1.945, 1.954, 1.962], "mean_distance_from_C_to_its_4_nearest_C_Å": [1.634, 1.642, 1.65, 1.658, 1.665]}, "charge_-1": {"plane": ["(0 0 1)", "(0 0 1)", null, "(1 0 0)", "(1 0 0)"], "change_in_formation_energy_meV": [-360, -174, 0, 23, 43], "mean_distance_from_Al_to_its_4_nearest_C_Å": [1.967, 1.975, 1.984, 1.995, 2.005], "mean_distance_from_C_to_its_4_nearest_C_Å": [1.642, 1.651, 1.66, 1.668, 1.676]}, "(+1/0)_above_the_valence_band_eV": [-0.209, -0.106, 0.005, -0.032, -0.055], "notes": ["At -2%, -1%, +1% and +2%, (+1/0) lies in the valence band, so the charge +1 isn't stable in the gap there, though the supercell holds it."], "(0/-1)_above_the_valence_band_eV": [0.441, 0.45, 0.472, 0.422, 0.382]}, "uniaxial_stress_along_[1 1 0]_unless_another_is_named": {"strain_%": [-1.0, 0.0, 1.0], "stress_GPa": [-5.02, 0.0, 4.76], "volume_change_per_unit_strain": 0.7, "band_gap_eV": [2.122, 2.224, 2.128], "rise_of_the_valence_top_beyond_its_mean_slope_meV": [70, 0, 40], "what_spin–orbit_coupling_would_add_to_that_rise_meV": [-6, 0, -4], "charge_+1": {"direction": ["[1 -1 0]", null, "[1 1 0]"], "change_in_formation_energy_meV": [10, 0, 18], "the_same_at_the_conduction_band_meV": [-91, 0, -78], "mean_distance_from_Al_to_its_3_nearest_C_Å": [1.94, 1.946, 1.949], "mean_distance_from_C_to_its_3_nearest_C_Å": [1.521, 1.526, 1.527]}, "charge_0": {"direction": ["[1 -1 0]", null, "[1 0 1]"], "change_in_formation_energy_meV": [-101, 0, 36], "mean_distance_from_Al_to_its_3_nearest_C_Å": [1.943, 1.945, 1.951], "mean_distance_from_C_to_its_4_nearest_C_Å": [1.645, 1.65, 1.655]}, "charge_-1": {"direction": ["[1 -1 0]", null, "[0 1 1]"], "change_in_formation_energy_meV": [-142, 0, 6], "mean_distance_from_Al_to_its_4_nearest_C_Å": [1.98, 1.984, 1.991], "mean_distance_from_C_to_its_4_nearest_C_Å": [1.655, 1.66, 1.663]}, "(+1/0)_above_the_valence_band_eV": [-0.107, 0.005, 0.023], "notes": ["At -1%, (+1/0) lies in the valence band, so the charge +1 isn't stable in the gap there, though the supercell holds it."], "(0/-1)_above_the_valence_band_eV": [0.431, 0.472, 0.442]}}, "run_times": ["HSE06 relaxation and search for lower states of the perfect supercell, in the DFT code (256 atoms): 32 s on one H200.", "HSE06 relaxation and search for lower states, in the DFT code, 3 runs (256 atoms): 28 to 29 s each on one H100.", "HSE06 relaxations and searches for lower states under strain of the perfect supercell, in the DFT code, 7 runs (256 atoms): 43 to 83 s each on one H200.", "HSE06 relaxations and searches for lower states under strain of the perfect supercell, in the DFT code (256 atoms): 48 s on one H100.", "HSE06 relaxations and searches for lower states under strain, in the DFT code, 3 runs (256 atoms): 153 to 191 s each on one H100.", "DD-r²SCAN relaxation and search for lower states of the perfect supercell, in the DFT code (256 atoms): 35 s on one H200.", "DD-r²SCAN relaxation and search for lower states, in the DFT code, 3 runs (256 atoms): 35 to 42 s each on one H100.", "r²SCAN relaxation and search for lower states of the perfect supercell, in the DFT code (256 atoms): 128 s on 8 vCPUs (AMD EPYC).", "r²SCAN relaxation and search for lower states, in the DFT code, 3 runs (256 atoms): 256 to 441 s each on 8 vCPUs (AMD EPYC 9755, Intel Xeon)."]}